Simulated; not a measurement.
{"formula": "Ca3Al2TiO8", "space_group": "P2_1", "property": "effective masses", "method": {"name": "r²SCAN without spin–orbit coupling or phonons, as the bare bands' conductivity masses, averaged over each edge's carriers at 300 K", "program": "The DFT code and BoltzTraP2 26.3.1", "known_error": "In our tests against HSE06 with spin–orbit coupling, r²SCAN's mean masses were 8% off for the electrons of 12 semiconductors and 13% off for the holes of nine, which were mostly too light."}, "notes": ["A carrier's mass is the harmonic mean over directions.", "The distance to the next band is the least at one k-point, among the states within 0.1 eV of the edge.", "Values are capped at 50 mₑ. A heavier mass is only rough, and the interpolation's noise can make it far too light.", "Coordinates of k are in the reciprocal axes of the conventional cell.", "The remaining notes are on the crystal's structure and ground state.", "In a wide-gap oxide of Ti, V, Nb, Ta, Mo or W, the gap in r²SCAN is typically 0 to 15% below the measured edge of absorption, by our tests."], "values": {"electron_mass_mₑ": 2.1, "electron_masses_by_direction_mₑ": {"along b": 1.3, "along a": 1.5, "along c": "over 50"}, "electron_density_of_states_mass_mₑ": 3.1, "effective_density_of_conduction_states_at_300_K_per_cm3": 1.4e+20, "conduction_bottom_at": "zone-boundary point k = (0, 0, 0.5)", "distance_to_the_next_conduction_band_eV": 0.03, "hole_mass_mₑ": 1.7, "hole_masses_by_direction_mₑ": {"along b": 0.89, "along a": 1.4, "along c": "over 50"}, "hole_density_of_states_mass_mₑ": 3.1, "effective_density_of_valence_states_at_300_K_per_cm3": 1.4e+20, "valence_top_at": "zone-boundary point k = (0, 0, 0.5)", "distance_to_the_next_valence_band_eV": 0.03}, "structure": {"cell": {"a": 5.45, "b": 5.316, "c": 10.895, "beta": 90.22}, "sites": [["Ca", "2a", 0.2199, 0, 0.1863], ["Ca", "2a", 0.2231, 0.9976, 0.8121], ["Ca", "2a", 0.2353, 0.9877, 0.5005], ["Al", "2a", 0.2563, 0.4907, 0.6747], ["Al", "2a", 0.3246, 0.5387, 0.9977], ["Ti", "2a", 0.2635, 0.4908, 0.3354], ["O", "2a", 0.0044, 0.7366, 0.6545], ["O", "2a", 0.0055, 0.2424, 0.6549], ["O", "2a", 0.1797, 0.4706, 0.136], ["O", "2a", 0.1909, 0.4778, 0.8548], ["O", "2a", 0.3163, 0.4895, 0.5028], ["O", "2a", 0.3925, 0.8693, 0.0002], ["O", "2a", 0.495, 0.7407, 0.6966], ["O", "2a", 0.4967, 0.7466, 0.3029]], "relaxed_in": "r²SCAN", "starting_structure": "a guess, made by putting other elements into another crystal's structure, and relaxing or resizing it with learned potentials"}, "ground_state": {"method": "r²SCAN", "program": "dft", "energy_above_hull_meV_per_atom": 0, "magnetic_order": "none"}, "notes_on_the_results": {"notes": ["Electrons, whose edge lies at the zone-boundary point k = (0, 0, 0.5): 1.34 mₑ along b, 1.48 along a and 2100 along c, with a harmonic mean of 2.11. Their density-of-states mass, with all bands and valleys, is 3.11 mₑ. At the edge's own wavevector, the next band lies 0.06 eV higher. Among the states within 0.1 eV of the edge, that vertical distance falls to about 0.03 eV.", "Holes, whose edge lies at the zone-boundary point k = (0, 0, 0.5): 0.89 mₑ along b, 1.44 along a and 1700 along c, with a harmonic mean of 1.65. Their density-of-states mass, with all bands and valleys, is 3.12 mₑ. At the edge's own wavevector, the next band lies 0.03 eV lower. Among the states within 0.1 eV of the edge, that vertical distance is no smaller."]}, "run_times": {"this_property": ["r²SCAN single point with band energies, 5 runs (28 atoms, 36 k-points): from 23 s (bands at 54 k-points) to 55 s (bands at 274 k-points) on 16 vCPUs (AMD EPYC), summing to 3.6 min.", "BoltzTraP2, band interpolation and Boltzmann transport (28 atoms, 11 bands, 565 irreducible k-points): 6 s on 4 vCPUs (Intel Xeon).", "Together these used 58 vCPU-minutes."]}}